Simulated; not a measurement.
{"series": "Core-level shifts of Si in zinc-blende GaP", "what_changes": "its site, its partner and the charge", "about": "These values are gathered from the members' own records, and the series may have further members that aren't given here. A pair of members is compared in the methods that have both. The methods disagree on it if two put it in opposite orders, each by more than any stated margin, and it's otherwise too close to tell if one is within that margin. Signs are counted likewise. A percentage is null where the mean size is within the margin. Agreement between methods doesn't show that they're right.", "quantities": [{"quantity": "its Si 2p shift, against the line of Si_Ga(+1) in the same crystal, in eV", "methods_and_checks": ["Each is a ΔSCF shift in VASP, with a whole core hole, on r²SCAN's structure in a cell of 216 sites, and is positive for a higher binding energy. A small v is a vacancy. This method missed its lab check: r²SCAN's shifts of hosts' atoms were a mean 56% off those measured for the same bonds at surfaces, at interfaces and in films, mostly too large at charged defects and too small at neutral ones, and its shifts of guests were 89% off. That of Si–H in silicon had the wrong sign, and no metal's line was checked. In our tests on a few gas molecules, the frozen core of this PAW file for Si made Si 2p shifts about 10% larger than all-electron ΔSCF's in PySCF with bonds to F or Cl, and about 20% with bonds to O. With one k-point, atoms that should be alike beside a deep defect in silicon can differ in their places and shifts, and the most shifted of them is the one given. This host has shown the same error."], "members": [{"member": "Cd_Ga–Si_Ga(0)", "note": "The Si has 4 P at 2.24 to 2.29 Å.", "r²SCAN": -0.35, "HSE06": -0.35, "PBEsol": -0.34}, {"member": "Mg_Ga–Si_Ga(0)", "note": "The Si has 4 P at 2.24 to 2.29 Å.", "r²SCAN": -0.33, "HSE06": -0.34, "PBEsol": -0.32}, {"member": "N_P–Si_Ga(-1)", "note": "The Si has 1 N at 1.72 Å, 2 P at 2.41 Å and 1 Ga at 2.48 Å.", "r²SCAN": -1.21, "HSE06": -1.19, "PBEsol": -1.1}, {"member": "O_P–Si_Ga(0)", "note": "The Si has 1 O at 1.62 Å and 3 P at 2.26 to 2.37 Å.", "HSE06": -0.13}, {"member": "Si_Ga–H_i(0)", "note": "The Si has 1 H at 1.54 Å and 4 P at 2.28 to 2.61 Å.", "r²SCAN": -0.84, "HSE06": -0.83, "PBEsol": -0.81}, {"member": "Si_Ga–Si_Ga(0), its first Si", "note": "The Si has 4 P at 2.27 to 2.56 Å and 1 Si at 2.54 Å.", "r²SCAN": -0.77, "HSE06": -0.74, "PBEsol": -0.71}, {"member": "Si_Ga–Si_Ga(0), its second Si", "note": "The Si has 3 P at 2.25 to 2.26 Å and 1 Si at 2.54 Å.", "r²SCAN": -1.38, "HSE06": -1.4, "PBEsol": -1.24}, {"member": "Si_Ga–Te_P(0)", "note": "The Si has 3 P at 2.29 Å and 3 Ga at 2.91 to 2.92 Å.", "r²SCAN": -1.85, "HSE06": -1.86, "PBEsol": -1.61}, {"member": "Si_Ga–Zn_Ga(0)", "note": "The Si has 4 P at 2.26 to 2.29 Å.", "r²SCAN": -0.35, "HSE06": -0.35, "PBEsol": -0.33}, {"member": "Si_Ga–v_Ga(-2)", "note": "The Si has 4 P at 2.22 to 2.30 Å.", "r²SCAN": -1.06, "HSE06": -1.07, "PBEsol": -1.0}, {"member": "Si_Ga–v_P(0)", "note": "The Si has 3 P at 2.32 to 2.35 Å.", "r²SCAN": -1.76, "HSE06": -1.76, "PBEsol": -1.55}, {"member": "Si_P(-1)", "note": "The Si has 4 Ga at 2.35 Å.", "r²SCAN": -3.56, "HSE06": -3.62, "PBEsol": -3.21}]}]}